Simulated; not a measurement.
{"property": "local vibrational modes of a defect", "host": "monoclinic HfO₂", "formula": "HfO2", "defect": "Ba on a site of Hf paired with an interstitial H", "symbol": "Ba_Hf–H_i", "charge": "-3", "space_group_of_the_host": "P2_1/c", "series": ["Local modes of an interstitial H paired with another defect, in monoclinic HfO₂", "Local modes of Ba_Hf–H_i in monoclinic HfO₂, by charge", "Local modes of Ba_Hf–H_i(-3) across hosts"], "method": "Every value is calculated by DFT, and not measured, in the plane-wave PAW program VASP 6.6.1, and is in the meta-GGA r²SCAN unless it's under another method's name. The cell has 144 sites, on the lattice of r²SCAN in our DFT code, with one mean-value k-point, a cutoff of 500 eV and the PAW files Ba_sv_GW, H_GW, Hf_sv_GW and O_GW_new. Its charge has a uniform background, and its forces no correction for that. Each run began with a rough one in PBEsol, from neutral atoms, whose mismatch in charge can set off a BRMIX warning there. The form and spin that it starts from were the lowest at this charge in HSE06, in a search of many sites, shapes and spins in our DFT code, on an earlier build, in which this charge is stable for some Fermi levels. That leaves out states whose carrier spreads into the host's bands. Such a search misses a lower form in about 4% of cases. r²SCAN relaxed that start, and moved the light atom (H#1) by ±0.02 Å along three axes. The other force constants began as the perfect supercell's in r²SCAN, with guessed springs for new bonds. Those that a local mode needs were then calculated, by further moves along it, until at least 95% of it lay along calculated moves. That analysis is by our own code. To compare methods, the GGAs PBEsol and RPBE were each set to relax the defect in that cell, and to move it there along the highest of those modes, up to three (only the highest of a degenerate set), allowing for a small change in their shape. All keep that one lattice. Each method's own would change its values. There is no dispersion term, spin–orbit coupling, temperature or zero-point expansion of the lattice.", "lab_check": "For modes of H, r²SCAN passed a check against 43 measured lines, mostly stretches, in Si, Ge, III–V and II–VI compounds and oxides. Taking the anharmonic fundamental where one is given, it was 3.3% off on average and 12% at worst, and its changes between defects in one host were 15% off, with the right sign in all 61 that were over 3%. Ten of those stretches have only a harmonic value, which was 5% too high on average. With the same anharmonic shifts, HSE06 was about 4% off (mostly too high), PBEsol 6% (mostly too low) and RPBE 3%. Over both H and heavier atoms, 45 isotope shifts were 4.6% off. Most of the measured lines were read in abstracts, reviews and tables, and no mode in a gap of the host's bands was among them.", "known_error": "Most defects' modes in such crystals differ by under 3% between this cell and a smaller one. But among those for which the smaller was given up, as here, they differed by up to 15%, and no cell larger than this one was tried. Harder PAW files at 950 eV changed 115 defects' modes by 0.5% on average and 7% at most. Moving every atom changed three defects' by at most 0.2%. A mode near a band's edge can count as local in one cell and not in another, and one can be missed if it's weakly localised, above all in a gap, or if it lies mostly on a displaced neighbour. Under 1,000 cm⁻¹ HSE06's values, which come from its forces, are now and then rough. ", "definitions": "A local mode here lies outside the perfect crystal's phonon bands (over 1% above their top, or in a gap and 2.5% clear of them), and has at least 30% of its kinetic energy on the light atoms and their neighbours. The defect's other atoms may have modes of their own, which are given apart, and only where they were calculated and lie over 2% above the bands. The point group is that of the atoms within about 3 Å of the defect, to 0.05 Å. Modes that it makes degenerate are given as one, at their mean, since the cell's shape and its k-points can split them, and can lower the point group too. Wavenumbers are harmonic unless they're called anharmonic, and are for each element's commonest isotope. Whether a mode shows in infrared absorption or Raman scattering isn't calculated. A light atom's force constants and own wavenumbers are with every other atom held, along its three principal axes, and aren't lines of a spectrum. Its quartiles are those of the wavenumbers among which its kinetic energy along that axis is shared once all atoms move. Inside the host's bands these are rough, since they rest mostly on the perfect crystal's force constants, and are no sharp lines. A small v is a vacancy.", "notes": ["A smaller cell, of 96 sites, was tried first and given up. A light atom's bond came out 26.7% off the search's.", "In a cell of 96 sites with one k-point its structure, its electrons or its highest mode changed, so the methods aren't compared there, and HSE06 wasn't run.", "Its values may then still depend on the cell's size and the k-points."], "structure_in_r²SCAN": {"shape": "One Ba lies 0.36 Å from a 7-fold site of Hf, with 7 O at 2.36 to 2.70 Å and 1 H at 2.56 Å. One H lies between the sites, with 2 Hf at 2.03 to 2.16 Å and 4 O at 2.23 to 2.39 Å. Those two atoms are 2.56 Å apart.", "point_group": "C1", "atoms_Å": {"H#1": "0.000 0.000 0.000", "Hf#2": "0.187 1.987 0.371", "Hf#3": "0.569 -0.112 -2.084", "O#4": "1.908 0.956 -0.632", "O#5": "1.313 -1.675 -0.808", "O#6": "-0.546 1.532 -1.596", "O#7": "-1.034 1.287 1.735", "Hf#8": "2.339 -0.556 0.816", "Ba#9": "-2.443 -0.384 0.673"}, "largest_force_left_eV/Å": 0.002}, "electrons_in_r²SCAN": {"net_spin_μB": 0, "least_gap_within_one_spin_at_the_k_point_eV": 3.92, "energies_of_other_net_spins_above_it_unrelaxed_eV": {"2 μB": 4.21}}, "top_of_the_host's_phonon_bands_in_r²SCAN": "820 cm⁻¹, from the force constants of a perfect cell of 144 sites. Those lack the long-range field of the longest longitudinal optical waves, which may lie higher, or in a gap. Without that field a gap among the optical bands can also close, and a mode in it then isn't listed.", "local_modes": [{"r²SCAN_wavenumber_cm⁻¹": 1334, "degeneracy": 1, "lies": "63% above the host's phonon bands", "shares_of_its_kinetic_energy": {"H#1": 0.97}, "moves_for_a_longest_of_1": {"H#1": "-0.38 -0.86 0.35"}, "changes_of_bonds_with_those_moves": {"H#1–Hf#2": 0.81, "H#1–Hf#3": 0.39, "H#1–O#4": 0.82, "H#1–O#5": -0.3, "H#1–O#6": 0.75, "H#1–Ba#9": -0.58}, "isotopes_in_r²SCAN": [{"change": "D in place of H at H#1", "wavenumber_cm⁻¹": 960, "shift_cm⁻¹": -374.6, "ratio_of_H's_to_D's": 1.39}], "by_method_cm⁻¹": {"r²SCAN": 1334, "PBEsol": 1287, "RPBE": 1323}, "methods'_range_as_%_of_their_mean": 3.6}, {"r²SCAN_wavenumber_cm⁻¹": 1295, "degeneracy": 1, "lies": "58% above the host's phonon bands", "shares_of_its_kinetic_energy": {"H#1": 0.96}, "moves_for_a_longest_of_1": {"H#1": "-0.75 0.51 0.43"}, "changes_of_bonds_with_those_moves": {"H#1–Hf#2": -0.51, "H#1–Hf#3": 0.64, "H#1–O#4": 0.57, "H#1–O#5": 0.99, "H#1–O#6": -0.22, "H#1–O#7": -0.93, "H#1–Hf#8": 0.66, "H#1–Ba#9": -0.75}, "isotopes_in_r²SCAN": [{"change": "D in place of H at H#1", "wavenumber_cm⁻¹": 938, "shift_cm⁻¹": -356.1, "ratio_of_H's_to_D's": 1.379}], "by_method_cm⁻¹": {"r²SCAN": 1295, "PBEsol": 1237, "RPBE": 1288}, "methods'_range_as_%_of_their_mean": 4.5}, {"r²SCAN_wavenumber_cm⁻¹": 972, "degeneracy": 1, "lies": "19% above the host's phonon bands", "shares_of_its_kinetic_energy": {"H#1": 0.8, "O#6": 0.09, "O#4": 0.04}, "moves_for_a_longest_of_1": {"H#1": "-0.55 -0.09 -0.83", "O#4": "0.02 0.02 -0.04", "O#6": "0.04 -0.07 0.02"}, "changes_of_bonds_with_those_moves": {"H#1–Hf#2": 0.29, "H#1–Hf#3": -0.66, "H#1–O#4": 0.31, "H#1–O#6": -0.72, "H#1–O#7": 0.44, "H#1–Hf#8": 0.75, "H#1–Ba#9": -0.32}, "isotopes_in_r²SCAN": [{"change": "D in place of H at H#1", "no_value": "It then mixes with other modes, or no longer counts as local."}, {"change": "¹⁸O in place of ¹⁶O at O#6", "wavenumber_cm⁻¹": 968, "shift_cm⁻¹": -4.3}], "by_method_cm⁻¹": {"r²SCAN": 972, "PBEsol": 925, "RPBE": 961}, "methods'_range_as_%_of_their_mean": 5.0}], "light_atoms_in_r²SCAN": [{"atom": "H#1", "neighbours_Å": {"Hf#2": 2.03, "Hf#3": 2.163, "O#4": 2.226, "O#5": 2.276, "O#6": 2.279, "O#7": 2.395, "Hf#8": 2.539, "Ba#9": 2.563}, "principal_axes": [{"axis": "0.38 0.86 -0.34", "force_constant_eV/Å²": 6.45, "own_wavenumber_cm⁻¹": 1319, "quartiles_cm⁻¹": [1330, 1330, 1330]}, {"axis": "0.75 -0.50 -0.43", "force_constant_eV/Å²": 6.01, "own_wavenumber_cm⁻¹": 1273, "quartiles_cm⁻¹": [1290, 1290, 1290]}, {"axis": "-0.54 -0.09 -0.83", "force_constant_eV/Å²": 3.04, "own_wavenumber_cm⁻¹": 906, "quartiles_cm⁻¹": [970, 970, 970]}], "harmonic_zero_point_energy_saved_by_D_meV": 63}], "bonds_by_method_Å": {"H#1–Hf#2": {"r²SCAN": 2.03, "PBEsol": 2.039, "RPBE": 2.029}}, "host_crystal": {"primitive_cell_Å": ["5.1136 0.0000 -0.0068", "0.0000 5.1816 0.0000", "-0.8647 0.0000 5.2237"], "supercell_matrices": {"144 sites": [[-1, 2, -1], [1, 2, 1], [2, -1, -1]]}}, "run_times": ["r²SCAN relaxation, force constants and local modes, in VASP, in the small cell (97 atoms): 4,247 s on 16 vCPUs (AMD EPYC).", "r²SCAN relaxation, force constants and local modes, in VASP, in the main cell (145 atoms): 3,883 s on 32 vCPUs (AMD EPYC).", "r²SCAN relaxation and displacements, in VASP, in the small cell (97 atoms): 4,043 s on 16 vCPUs (AMD EPYC).", "PBEsol relaxation and displacements, in VASP, in the main cell (145 atoms): 3,010 s on 32 vCPUs (Intel Xeon).", "RPBE relaxation and displacements, in VASP, in the main cell (145 atoms): 3,693 s on 32 vCPUs (Intel Xeon).", "r²SCAN single point at another spin, in VASP, in the main cell (145 atoms): 661 s on 32 vCPUs (AMD EPYC)."]}